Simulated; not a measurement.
{"series": "Adsorption of the hydrogen halides on TiN(111), with a full layer of O in the places of the next N", "what_changes": "the halogen", "about": "These values are gathered from the members' own records, and the series may have further members that aren't given here. A pair of members is compared in the methods that have both. The methods disagree on it if two put it in opposite orders, each by more than any stated margin, and it's otherwise too close to tell if one is within that margin. Signs are counted likewise. A percentage is null where the mean size is within the margin. Agreement between methods doesn't show that they're right.", "quantities": [{"quantity": "adsorption energy, in eV", "methods_and_checks": ["Plane-wave PAW DFT, with one adsorbate in a periodic slab's cell. A learned potential proposed the poses, r²SCAN+rVV10 relaxed the best, and the other functionals took its lowest structure, which they relaxed again on metals and left as it was elsewhere, so another form may be lower in them. Each value is for the lowest structure found in which the adsorbate stays whole, counted from the clean slab and the free adsorbate, and is negative for binding. A member that reacted in every start, or in effect in its lowest structure, is missing. Reactions weren't searched for and no barrier was calculated, so a member with no remark on a lower product may be only metastable too. Members can also differ in their cell, as each one's coverage shows, and unlike surfaces in their slab's thickness and in how fully they're ended."], "members": [{"member": "HF", "note": "1.1 per nm²; hydrogen-bonded; its class is unchecked against measurements", "r²SCAN+rVV10": -0.22, "rev-vdW-DF2": -0.19, "vdW-DF2": -0.24}, {"member": "HCl", "note": "1.1 per nm²; hydrogen-bonded; its class is unchecked against measurements", "r²SCAN+rVV10": -0.19, "rev-vdW-DF2": -0.17, "vdW-DF2": -0.19}, {"member": "HBr", "note": "1.1 per nm²; hydrogen-bonded; its class is unchecked against measurements", "r²SCAN+rVV10": -0.2, "rev-vdW-DF2": -0.17, "vdW-DF2": -0.21}], "agreement": {"margin": 0.05, "all methods": {"on_each_member's_sign": {"agree": 3, "disagree": 0}, "on_each_pair's_order": {"agree": 0, "disagree": 0, "too_close_to_tell": 3}}, "rev-vdW-DF2 against r²SCAN+rVV10": {"on_each_member's_sign": {"agree": 3, "disagree": 0}, "on_each_pair's_order": {"agree": 0, "disagree": 0, "too_close_to_tell": 3}, "mean_difference": 0.0267, "mean_absolute_difference_as_percent_of_the_mean_size": 13.1, "mean_absolute_difference_in_changes_between_members_as_percent_of_their_mean_size": null}, "vdW-DF2 against r²SCAN+rVV10": {"on_each_member's_sign": {"agree": 3, "disagree": 0}, "on_each_pair's_order": {"agree": 0, "disagree": 0, "too_close_to_tell": 3}, "mean_difference": -0.01, "mean_absolute_difference_as_percent_of_the_mean_size": 4.9, "mean_absolute_difference_in_changes_between_members_as_percent_of_their_mean_size": null}}}]}